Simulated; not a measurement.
{"material": "P4/mmm TiAlN₂(001) [rock salt (100)] on P2₁/c Ag₂SiS₃(001)", "family": "metals on semiconductors and insulators", "design": {"substrate": "Ag2SiS3", "film": "TiAlN2", "fit": 1}, "method": "One abrupt interface between two stoichiometric slabs in vacuum, at 0 K, with the film strained to the substrate. Indices are on the axes of each space group's standard setting. Each crystal was relaxed beforehand in r²SCAN+rVV10 in VASP. The learned potential PET-MAD ranked its faces and endings, and with D3 chose the arrangement, and but for magnetic metals and some other magnets set the film's thinning and inner displacements and each slab's far face, which DFT holds as they are. r²SCAN+rVV10 in our DFT code (PAW, 480 eV, dipole correction) relaxed up to 6 Å on each side of the interface, and the same atoms of each slab alone, for up to three pairs of endings. The values are those of the pair with the highest work of separation less the cost of its two cuts, which is the potential's less what the bare slabs gain in DFT. Band edges are those of the unstrained bulk crystals in HSE06, plus any spin–orbit shift from r²SCAN in VASP, lined up by the atoms' potentials in each slab's middle, and followed to the interface along any field there.", "check_against_measurements": {"summary": "The barriers were compared with published measurements on 249 pairs, whatever face was measured and with a pair's two barriers related by its measured gap, and were 0.45 eV off for electrons and 0.53 for holes (root mean square), with the largest misses on wide gaps. Their differences between two substrates under one metal beat predicting none, though for electrons only narrowly without the gaps of over 5 eV, but those between two metals on one substrate didn't: they were 0.44 eV off against 0.38, though 70% of those measured at 0.2 eV or more had the right sign. The works were compared with those of 62 pairs, mostly from liquid drops on ceramics or glass and then raised by 28% (the median by which the solid metals' calculated surface energies exceed their liquids' measured surface tensions), and were 0.76 J/m² too high on average, most of all on nitrides, SiC and diamond, and their differences were worse than predicting none (1.04 against 0.54 J/m²). The dipole is unchecked. Where two metals' barriers were calculated to differ by 0.65 eV or more, the measured difference was typically a third of that, so a ranking of metals is the calculation's, and may not hold in real contacts. The 25 electron barriers that were calculated at 0.6 eV or less, with 1.5 eV or more for holes, were 0.5 eV too low on average. About a fifth of the library was added after this comparison: most of its magnets, ordered alloys and semimetals, every crystal of over 24 atoms, and those with Pr, Nd or a noble gas. Eleven electron barriers with those metals, seven of them Cr's, were then 0.77 eV off, or 0.43 without Cr on BN, which was 2.2 eV too low. Three more were stopped unfinished.", "properties": {"electron barrier": {"bar": "missed, with an error in a change of substrate of 0.63 eV, against a bar of 0.40 and 1.31 for predicting no change", "least_change_taken_as_resolved": "0.65 eV"}, "hole barrier": {"bar": "missed, with an error in a change of substrate of 0.80 eV, against a bar of 0.40 and 1.71 for predicting no change", "least_change_taken_as_resolved": "0.8 eV"}}, "failed": {"a barrier's change between two metals on one substrate": "an error of 0.44 eV, against a bar of 0.40 and 0.38 for predicting no change", "work of separation": "an error in a change of 1.04 J/m², against a bar of 0.45 and 0.54 for predicting no change"}}, "known_limit": "Against measurements of liquid metals on crystals with a gap, this method's works of separation did worse than predicting no change. They are those of ideal, clean faces, and can be many times the measured ones, above all on diamond, SiC and nitrides.", "warnings": ["Under this face, TiAlN₂'s ordered cell has planes with unlike shares of Al and Ti, where a random alloy's are alike. So its bare levels and the values belong to this ordering and ending, and needn't be the alloy's.", "TiAlN₂ is a small ordered cell, which stands for a crystal whose mixed atoms are usually disordered.", "Nothing tests how far the two crystals would react in time, or whether this interface could be grown. Other faces, endings or oxygen contents can give very different values."], "caution": "Some of these results are doubtful; see the notes after them.", "substrate": {"formula": "Ag2SiS3", "space_group": "P2_1/c", "lattice_lengths_A": [6.587, 6.612, 13.043], "face": "(001)", "cells_in_the_ending": 1, "outer_planes_before_relaxing": "Ag, S₂ at 1.2 Å, Ag at 1.7 Å, Si₂S at 2.8 Å (the cut goes through a plane of Ag₂, and leaves it partly filled, with Ag)", "on_the_relaxed_bare_face": "each element's outermost atom lies at a depth of 0.0 Å for Ag, 0.1 Å for S and 2.0 Å for Si", "hse06_gap_eV": 2.51, "r2scan_rvv10_gap_without_spin_orbit_coupling_eV": 1.82, "spin_orbit_coupling_included": true, "bare_ionisation_energy_eV": 6.12, "bare_electron_affinity_eV": 3.61}, "film": {"formula": "TiAlN2", "space_group": "P4/mmm", "lattice_lengths_A": [2.923, 2.923, 4.207], "face": "(001)", "cells_in_the_ending": 1, "outer_planes_before_relaxing": "TiN, AlN at 2.1 Å", "on_the_relaxed_bare_face": "each element's outermost atom lies at a depth of 0.0 Å for N, 0.0 Å for Ti and 2.1 Å for Al", "note": "The lattice lengths are the unstrained crystal's, and the bare levels the strained film's.", "bare_work_function_eV": 1.68}, "fit": "5 cells of TiAlN₂(001) on 1 of Ag₂SiS₃(001), with [2-10] along [100], in 43.6 Å² and 108 atoms; the film is strained by +1.1% and +0.8% in the plane and −0.4% along its normal", "values": {"electron_barrier_eV": 0.36, "hole_barrier_eV": 2.15, "work_of_separation_J_per_m2": 0.94, "shortest_distance_across_A": 2.61, "interface_dipole_eV": -2.29}, "standard_errors": {"interface_dipole_eV": 0.01, "shortest_distance_across_A": 0.02}, "definitions": {"electron_barrier_eV": "The substrate's conduction edge less the Fermi level.", "hole_barrier_eV": "The Fermi level less the substrate's valence edge.", "work_of_separation_J_per_m2": "The energy to part the interface into two relaxed slabs, with the film still strained.", "shortest_distance_across_A": "The shortest distance between an atom of the substrate and one of the film.", "interface_dipole_eV": "How far joining raises the film's levels against the substrate's, from where a common vacuum level puts them.", "standard_errors": "Rough allowances for tied endings, a field in a slab, charge in r²SCAN's bands or a semimetal's gap on the k-mesh. They aren't statistical, and leave out the method's own error."}, "search": ["the learned potential PET-MAD, with D3's dispersion, relaxed 64 placings of 4 pairs of endings, and has a work of separation of 0.99 J/m² for this one", "Ag₂SiS₃ ends, before relaxing and in one cell of its face, in Ag, S₂ at 1.2 Å, Ag at 1.7 Å, Si₂S at 2.8 Å (the cut goes through a plane of Ag₂, and leaves it partly filled, with Ag)", "TiAlN₂ ends, before relaxing and in one cell of its face, in TiN, AlN at 2.1 Å", "TiAlN₂'s indices are on its ordered cell's axes, and its (001) is the (100) face of its parent rock salt"], "other_endings": ["in the same DFT with Ag₂SiS₃ ending in Ag, S₂ at 1.1 Å, Ag at 1.6 Å, Si₂S at 2.8 Å (the cut goes through a plane of Ag₂, and leaves it partly filled, with Ag), which ranks 0.00 J/m² behind: electron barrier 0.37 eV, hole barrier 2.14 eV, dipole −2.31 eV and work of separation 0.94 J/m², with a bare ionisation energy of 6.14 eV for Ag₂SiS₃ and N–Ag nearest across (its joined cell's furthest atom, of Ag, moved 1.22 Å; less sure, for a rearranged joined cell)", "in the same DFT with TiAlN₂ ending in AlN, TiN at 2.1 Å, which ranks 0.40 J/m² behind: electron barrier −0.03 eV, hole barrier 2.54 eV, dipole −0.94 eV and work of separation 0.54 J/m², with a bare work function of 2.64 eV for TiAlN₂ and N–Ag nearest across (its joined cell's furthest atom, of Ag, moved 0.66 Å; less sure, for charge in r²SCAN's own bands and a negative barrier)", "another pair of endings ties with the first, in this ranking or in the potential's alone, so its values could have come first"], "bonding": "shortest distance across 2.61 Å (N–Ag, the film's atom first); contacts within 1.17 times their covalent radii and 0.7 Å of both atoms' shortest: Ti–S 4.6 per nm² at 2.70–2.87 Å, Ti–Ag 11.5 per nm² at 2.84–3.27 Å", "structure": {"cell_A": [[6.587, 0.0, 0.0], [0.0, 6.612, 0.0], [0.0, 0.0, 48.0]], "symbols": "Ag S S Ag S Si Si S Ag S S Ag Ag S S Ag S Si Si S Ag S S Ag Ag S S Ag S Si Si S Ag S S Ag Ag S S Ag S Si Si S Ag S S Ag Al N Ti N Al N Ti N Al N Ti N Al N Ti N Al N Ti N Al N Ti N Al N Ti N Al N Ti N Al N Ti N Al N Ti N Al N Ti N Al N Ti N Al N Ti N Al N Ti N Al N Ti N", "substrate_atoms": 48, "positions_from_the_learned_potential_A": [[1.05, 6.54, 6.86], [6.02, 1.67, 6.94], [2.57, 4.67, 7.08], [0.33, 3.82, 7.87], [3.08, 1.17, 8.64], [5.25, 1.03, 8.78], [3.2, 5.61, 8.85], [5.35, 5.49, 9.09], [1.73, 2.57, 10.23], [5.89, 2.0, 10.52], [2.25, 4.99, 10.62], [4.2, 3.53, 11.72], [0.81, 0.22, 11.75], [2.74, 1.68, 12.84], [5.68, 5.32, 12.9], [3.27, 5.88, 13.38], [6.18, 2.18, 14.34], [1.76, 2.28, 14.6], [6.29, 4.33, 14.63], [1.87, 4.44, 14.89], [4.78, 0.73, 15.85], [2.37, 1.29, 16.33], [5.31, 4.94, 16.39], [0.66, 6.39, 17.48], [3.86, 3.08, 17.51], [5.79, 1.63, 18.61], [2.14, 4.6, 18.66], [6.32, 4.04, 19.14], [2.65, 1.13, 20.1], [4.81, 1.03, 20.36], [2.76, 5.59, 20.4], [4.92, 5.48, 20.66], [1.24, 2.57, 21.62], [5.42, 2.01, 22.1], [1.77, 4.98, 22.15], [3.71, 3.53, 23.25], [0.32, 0.22, 23.28], [2.3, 1.67, 24.48], [5.16, 5.4, 24.53], [2.69, 5.81, 24.72], [5.66, 2.19, 25.88], [1.22, 2.3, 26.13], [5.82, 4.33, 26.16], [1.39, 4.45, 26.4], [4.09, 0.59, 27.26], [1.74, 1.37, 27.97], [5.04, 4.98, 28.03], [3.39, 3.2, 28.34], [3.41, 3.28, 41.05], [2.74, 5.26, 41.14], [2.75, 5.26, 39.0], [3.41, 3.28, 38.99], [3.41, 3.28, 36.93], [2.75, 5.26, 36.93], [2.75, 5.26, 34.86], [3.41, 3.28, 34.87], [3.41, 3.28, 32.79], [2.74, 5.25, 32.81], [2.73, 5.27, 30.81], [3.4, 3.28, 30.81], [4.72, 5.92, 41.05], [4.06, 1.3, 41.14], [4.06, 1.3, 39.0], [4.72, 5.92, 38.99], [4.72, 5.92, 36.93], [4.07, 1.3, 36.93], [4.07, 1.3, 34.86], [4.72, 5.92, 34.87], [4.73, 5.92, 32.81], [4.07, 1.31, 32.81], [4.08, 1.29, 30.8], [4.71, 5.94, 30.84], [0.77, 4.6, 41.05], [0.11, 6.59, 41.14], [0.11, 6.59, 39.0], [0.77, 4.6, 38.99], [0.77, 4.6, 36.93], [0.11, 6.59, 36.93], [0.11, 6.59, 34.86], [0.77, 4.6, 34.87], [0.77, 4.59, 32.78], [0.11, 6.59, 32.8], [0.11, 6.59, 30.78], [0.78, 4.61, 30.77], [2.09, 0.63, 41.05], [1.42, 2.62, 41.14], [1.43, 2.62, 39.0], [2.09, 0.64, 38.99], [2.09, 0.64, 36.93], [1.43, 2.62, 36.93], [1.43, 2.62, 34.86], [2.09, 0.64, 34.87], [2.08, 0.64, 32.81], [1.42, 2.62, 32.79], [1.41, 2.59, 30.73], [2.1, 0.63, 30.84], [6.04, 1.95, 41.05], [5.38, 3.94, 41.14], [5.38, 3.94, 39.0], [6.04, 1.96, 38.99], [6.04, 1.96, 36.93], [5.38, 3.94, 36.93], [5.38, 3.94, 34.86], [6.04, 1.96, 34.87], [6.04, 1.97, 32.78], [5.39, 3.94, 32.78], [5.4, 3.97, 30.72], [6.04, 1.96, 30.77]], "relaxed_positions_A": [[1.05, 6.54, 6.86], [6.02, 1.67, 6.94], [2.57, 4.67, 7.08], [0.33, 3.82, 7.87], [3.08, 1.17, 8.64], [5.25, 1.03, 8.78], [3.2, 5.61, 8.85], [5.35, 5.49, 9.09], [1.73, 2.57, 10.23], [5.89, 2.0, 10.52], [2.25, 4.99, 10.62], [4.2, 3.53, 11.72], [0.81, 0.22, 11.75], [2.74, 1.68, 12.84], [5.68, 5.32, 12.9], [3.27, 5.88, 13.38], [6.18, 2.18, 14.34], [1.76, 2.28, 14.6], [6.29, 4.33, 14.63], [1.87, 4.44, 14.89], [4.78, 0.73, 15.85], [2.37, 1.29, 16.33], [5.31, 4.94, 16.39], [0.66, 6.39, 17.48], [3.86, 3.08, 17.51], [5.79, 1.63, 18.61], [2.14, 4.6, 18.66], [6.32, 4.04, 19.14], [2.65, 1.13, 20.1], [4.81, 1.03, 20.36], [2.76, 5.59, 20.4], [4.92, 5.48, 20.66], [1.24, 2.57, 21.62], [5.42, 2.01, 22.1], [1.77, 4.98, 22.15], [3.71, 3.53, 23.25], [0.32, 0.22, 23.28], [2.23, 1.69, 24.5], [5.08, 5.46, 24.51], [2.64, 5.85, 24.96], [5.56, 2.24, 25.63], [1.07, 2.33, 26.13], [5.69, 4.33, 26.16], [1.26, 4.47, 26.5], [5.31, 0.66, 27.96], [1.34, 1.36, 27.99], [4.76, 4.77, 28.0], [3.49, 2.61, 28.19], [3.42, 3.27, 40.98], [2.75, 5.26, 41.07], [2.76, 5.26, 38.92], [3.41, 3.27, 38.92], [3.42, 3.27, 36.85], [2.76, 5.26, 36.85], [2.75, 5.25, 34.77], [3.42, 3.27, 34.79], [3.43, 3.26, 32.69], [2.74, 5.24, 32.7], [2.76, 5.25, 30.68], [3.41, 3.28, 30.71], [4.73, 5.91, 40.98], [4.07, 1.29, 41.07], [4.07, 1.29, 38.92], [4.73, 5.92, 38.92], [4.73, 5.92, 36.85], [4.07, 1.29, 36.85], [4.08, 1.29, 34.78], [4.73, 5.92, 34.78], [4.75, 5.91, 32.7], [4.08, 1.3, 32.71], [4.1, 1.25, 30.61], [4.72, 5.91, 30.75], [0.78, 4.59, 40.98], [0.12, 6.58, 41.07], [0.12, 6.58, 38.92], [0.78, 4.59, 38.92], [0.78, 4.59, 36.85], [0.12, 6.58, 36.85], [0.13, 6.57, 34.77], [0.78, 4.59, 34.79], [0.76, 4.58, 32.66], [0.12, 6.56, 32.69], [0.13, 6.59, 30.61], [0.78, 4.59, 30.62], [2.1, 0.62, 40.98], [1.43, 2.61, 41.07], [1.44, 2.61, 38.92], [2.1, 0.63, 38.92], [2.1, 0.63, 36.85], [1.44, 2.61, 36.85], [1.44, 2.62, 34.77], [2.1, 0.63, 34.78], [2.1, 0.64, 32.7], [1.44, 2.62, 32.69], [1.41, 2.58, 30.59], [2.12, 0.61, 30.74], [6.05, 1.95, 40.98], [5.39, 3.93, 41.07], [5.39, 3.93, 38.92], [6.05, 1.95, 38.92], [6.05, 1.95, 36.85], [5.39, 3.93, 36.85], [5.4, 3.94, 34.78], [6.05, 1.95, 34.79], [6.05, 1.97, 32.69], [5.4, 3.93, 32.68], [5.38, 3.95, 30.5], [6.07, 1.96, 30.73]], "largest_force_eV_per_A": 0.045}, "notes_on_the_results": {"warnings": ["Ag₂SiS₃'s bare levels, and so the dipole, are those of its partly filled plane, and may be far from a real surface's. So may the line-up, where the crystals hardly bond."]}, "run_times": ["structure search with the learned potential PET-MAD and D3 (108 atoms): 268 s on 16 vCPUs (AMD EPYC).", "r²SCAN+rVV10 potentials and edges of a bulk crystal in our DFT code (24 atoms): 13 s on 16 vCPUs (AMD EPYC).", "HSE06 band edges of a bulk crystal in our DFT code (24 atoms): 30 s on 60 vCPUs (AMD EPYC).", "r²SCAN+rVV10 relaxation of a slab in our DFT code, 7 runs (48 to 108 atoms): 66 to 1,212 s each on 16 vCPUs (Intel Xeon).", "r²SCAN+rVV10 single point of a slab in our DFT code, 7 runs (48 to 108 atoms): 51 to 343 s each on 16 vCPUs (Intel Xeon)."]}